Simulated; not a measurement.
{"series": "Local modes of S_N–v_N in wurtzite GaN, by charge", "what_changes": "the charge", "about": "These values are gathered from the members' own records, and the series may have further members that aren't given here. A pair of members is compared in the methods that have both. The methods disagree on it if two put it in opposite orders, each by more than any stated margin, and it's otherwise too close to tell if one is within that margin. Signs are counted likewise. A percentage is null where the mean size is within the margin. Agreement between methods doesn't show that they're right.", "quantities": [{"quantity": "the harmonic wavenumber of the highest local vibrational mode of the defect's light atoms and their neighbours, in cm⁻¹", "methods_and_checks": ["Plane-wave PAW DFT in VASP, by finite displacements, in cells of 64 to 224 sites. Each method relaxes the defect itself, on one fixed lattice. A mode counts as local only outside the host's phonon bands, so a defect with none may still vibrate faster than one whose mode lies in a gap between them. Another method's value is for the mode that is highest in r²SCAN, though it may not be that method's own highest. It's r²SCAN's value times their ratio, which may be from a smaller cell or fewer k-points. A small v is a vacancy. For modes of heavier atoms, r²SCAN passed a check against 45 measured lines in semiconductors, with none in an oxide. It found no mode for one. Its harmonic values of the rest were 2.0% off on average and 9% at worst, and its changes between defects in one host were 8% off, with the right sign in 269 of the 270 that were over 3%. HSE06 was about 2% off, and PBEsol and RPBE 3 to 4% too low."], "members": [{"member": "0", "note": "In r²SCAN it lies in the gap between the host's phonon bands, from 342 to 538 cm⁻¹. The light atom with the largest share is S (76%), which is nearest to Ga at 2.26 Å and Ga at 2.28 Å. Its form may be metastable in r²SCAN.", "r²SCAN": 384.0, "HSE06": 382.0, "PBEsol": 371.0, "RPBE": 379.0}, {"member": "+1", "note": "In r²SCAN it lies in the gap between the host's phonon bands, from 342 to 538 cm⁻¹. The light atom with the largest share is S (77%), which is nearest to Ga at 2.25 Å and Ga at 2.26 Å.", "r²SCAN": 399.0, "HSE06": 396.0, "PBEsol": 387.0, "RPBE": 394.0}], "agreement": {"margin": 10.0, "all methods": {"on_each_member's_sign": {"agree": 2, "disagree": 0}, "on_each_pair's_order": {"agree": 1, "disagree": 0}}, "HSE06 against r²SCAN": {"on_each_member's_sign": {"agree": 2, "disagree": 0}, "on_each_pair's_order": {"agree": 1, "disagree": 0}, "mean_difference": -2.5, "mean_absolute_difference_as_percent_of_the_mean_size": 0.6, "mean_absolute_difference_in_changes_between_members_as_percent_of_their_mean_size": 6.7}, "PBEsol against r²SCAN": {"on_each_member's_sign": {"agree": 2, "disagree": 0}, "on_each_pair's_order": {"agree": 1, "disagree": 0}, "mean_difference": -12.5, "mean_absolute_difference_as_percent_of_the_mean_size": 3.2, "mean_absolute_difference_in_changes_between_members_as_percent_of_their_mean_size": 6.7}, "RPBE against r²SCAN": {"on_each_member's_sign": {"agree": 2, "disagree": 0}, "on_each_pair's_order": {"agree": 1, "disagree": 0}, "mean_difference": -5.0, "mean_absolute_difference_as_percent_of_the_mean_size": 1.3, "mean_absolute_difference_in_changes_between_members_as_percent_of_their_mean_size": 0.0}}}]}